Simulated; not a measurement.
{"formula": "LiBa3US6", "space_group": "R-3c", "property": "Bader charges", "method": {"name": "r²SCAN+rVV10, with Bader's analysis of the density", "program": "our DFT code", "known_error": "In our tests on over 100 crystals, our DFT code's and VASP's mean charges of an element differed by 0.01 e in the median, and by about 0.3 e at most, in perchlorates, where our DFT code's match a calculation with all the electrons."}, "notes": ["A Bader charge is not an oxidation state: in a salt it's usually smaller, and in an alloy it also counts how the atoms share the space.", "Our own script averages the atoms' charges, and gives any maximum of the density on a bond between two like atoms of a non-metal or metalloid to those atoms.", "The values leave out spin–orbit coupling.", "The remaining notes are on the crystal's structure and ground state.", "A partly filled 5f shell has several states in r²SCAN, and a calculation can end in one that is up to 0.1 eV per atom above the lowest, with another gap and another ranking of the magnetic orders.", "The ground state's moments on uranium are the spins alone, without the orbital moments that spin–orbit coupling brings. The real moments on uranium, and their order, may be quite different, or they may vanish.", "r²SCAN puts the filled 5f levels of uranium too high and the empty ones too low, so the real gap may be much wider than r²SCAN's.", "With spin–orbit coupling a gap in r²SCAN+rVV10 is usually too narrow, so it needn't be nearer the real one than the gap without.", "r²SCAN+rVV10 can choose the wrong magnetic order, or give one to a crystal that really has none."], "values": {"mean_charges_e": {"Li": 0.92, "Ba": 1.49, "U": 2.12, "S": -1.25}, "mean_basin_volumes_Å3": {"Li": 4.4, "Ba": 26.8, "U": 17.6, "S": 32.7}}, "structure": {"cell": {"a": 12.207, "c": 13.884}, "sites": [["Li", "6a", 0, 0, 0.25], ["Ba", "18e", 0.3741, 0, 0.25], ["U", "6b", 0, 0, 0], ["S", "36f", 0.0261, 0.1835, 0.3884]], "relaxed_in": "r²SCAN+rVV10", "starting_structure": "a guess, made by putting other elements into another crystal's structure, and relaxing or resizing it with learned potentials"}, "ground_state": {"method": "r²SCAN+rVV10", "program": "our DFT code", "energy_above_hull_meV_per_atom": 0, "magnetic_order": "antiferromagnetic"}, "run_times": {"this_property": ["Our DFT code, r²SCAN+rVV10 single point with Bader charges (22 atoms, 80 k-points, spin-polarised): 42 s on 16 vCPUs (Intel Xeon)."]}}